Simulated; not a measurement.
{"title": "Ordered monolayers of R–Si(OH)₃ (R = phenyl) on 4H-SiC(0001), with one OH on each top Si atom", "method": "Plane-wave PAW DFT in VASP 6.6.1, at 0 K with no vibrations. rev-vdW-DF2 relaxed the structures, and r²SCAN+rVV10, optB88-vdW and BEEF-vdW are single points on those. The three vdW-DFs use VASP's recommended PAW datasets at 500 eV, and r²SCAN+rVV10 harder ones at 600 eV. The single points have real-space projectors, a dipole correction and on a metal a finer mesh of k-points than the relaxations. Smearing is Gaussian, of 0.15 eV on a metal and otherwise 0.03, and energies are extrapolated to none. At each density, rigid molecules with extended chains were packed from random starts, the learned potential PET-MAD-S with D3 relaxed and varied the best of those, and DFT relaxed the lowest few. The free molecule is the lowest of up to four conformers, with its chain extended.", "known_errors": "This kind of calculation missed our marks against measured monolayers, each of which was compared at its measured density, or else at the one with the lowest energy per molecule. For 33 layers the change of work function was off by 0.5 to 0.6 eV (69 to 87%, by the functional), mostly too negative, which is about as poor as guessing one value. Only 8 of those were measured from a clean face, and there rev-vdW-DF2 was off by 0.4 eV (56%). The tilts of 22 were off by 23° (109%), mostly too large. The thicknesses of 13 were off by 18%, and the densities of 18 by 19%, both mostly too small. The energies are unchecked. A second, harder search of 55 random layers found a packing over 0.1 eV lower for 3 of them, by up to 0.3 eV (16%). It moved their changes of work function, which depend strongly on the packing, by about 0.14 eV (12%) on average, and by up to 1.6 eV. Finer k-points moved 16 layers' energies by at most 0.02 eV (0.3% on average). The layer is a perfect crystal with at most three molecules in its cell, on a flat face. So small a cell can space the heads unevenly, which overstates a layer's crowding. A real layer has disordered chains, domains and pinholes, and may rebuild the face, as thiolates do on Cu, Ag and Au by binding adatoms. The search started from the stated form of the head, with acidic protons free to move, so another form may be lower. No barrier to forming the layer, or to its falling apart, was calculated. The energies leave out the entropy that a gas loses on binding, and any solvent, so they don't by themselves say which density forms. Its silanols aren't condensed with each other, as a real silane layer's partly are.", "face": {"name": "4H-SiC(0001), with one OH on each top Si atom", "made": "The slab was cut from the bulk crystal, with 4 bilayers and an H-capped back. The lowest bilayer and its H are held. The best arrangements from annealing with the learned potential PET-MAD-S were at most 0.01 eV lower in DFT. It keeps the lattice constants of r²SCAN+rVV10, and was relaxed again in each layer's own cell.", "reference": "In some cells the clean face takes another form, which in rev-vdW-DF2 lowers its energy by 0.17 eV per nm², and changes its work function by +0.25 eV. The energies and changes of work function all count from that form, whose gain per area and vacuum level are from runs in one such cell.", "caveat": "The full, ordered layer is an idealised ending. It ends on a hexagonally stacked bilayer, which is one of this polytype's two sorts of terrace."}, "molecule": {"formula": "C₆H₈O₃Si", "smiles": "O[Si](O)(O)c1ccccc1", "R": "phenyl"}, "equation": "O–H* + R–Si(OH)₃ → O–Si(OH)₂R* + H₂O", "notation": "* marks what is on the face, and a negative energy is downhill from the clean face and the gas. A tilt is from the face's normal, and the thickness runs from the clean face's highest atom to each molecule's highest, both other than H, and is averaged over the cell's molecules. The change of work function is that of the vacuum level over the face, against that under the slab. It leaves out band bending.", "layers": [{"molecules_per_nm²": 4.88, "area_per_molecule_Å²": 20.5, "molecules_in_the_cell": 2, "k_points": "2×3", "energy_of_the_equation_per_molecule_eV": {"rev-vdW-DF2": 0.32, "r²SCAN+rVV10": 0.26, "optB88-vdW": 0.11, "BEEF-vdW": 1.12}, "energy_per_area_in_rev-vdW-DF2_eV_per_nm²": 1.6, "change_of_work_function_eV": {"rev-vdW-DF2": -0.37, "r²SCAN+rVV10": -0.34, "optB88-vdW": -0.37, "BEEF-vdW": -0.38}, "tilt_of_each_tail_degrees": [17, 17], "thickness_Å": 6.1, "each_molecule's_bonds_to_the_face_Å": ["Si–O 1.66", "Si–O 1.70"], "packings_relaxed_with_the_potential": 80, "DFT's_other_packings_above_it_eV_per_molecule": [0.04, 0.12]}, {"molecules_per_nm²": 4.07, "area_per_molecule_Å²": 24.6, "molecules_in_the_cell": 2, "k_points": "2×3", "energy_of_the_equation_per_molecule_eV": {"rev-vdW-DF2": -0.3, "r²SCAN+rVV10": -0.37, "optB88-vdW": -0.54, "BEEF-vdW": 0.3}, "energy_per_area_in_rev-vdW-DF2_eV_per_nm²": -1.2, "change_of_work_function_eV": {"rev-vdW-DF2": -0.33, "r²SCAN+rVV10": -0.31, "optB88-vdW": -0.33, "BEEF-vdW": -0.33}, "tilt_of_each_tail_degrees": [30, 28], "thickness_Å": 5.6, "each_molecule's_bonds_to_the_face_Å": ["Si–O 1.68", "Si–O 1.66"], "packings_relaxed_with_the_potential": 80, "DFT's_other_packings_above_it_eV_per_molecule": [0.02, 0.1]}, {"molecules_per_nm²": 3.49, "area_per_molecule_Å²": 28.7, "molecules_in_the_cell": 2, "k_points": "2×3", "energy_of_the_equation_per_molecule_eV": {"rev-vdW-DF2": -0.54, "r²SCAN+rVV10": -0.6, "optB88-vdW": -0.77, "BEEF-vdW": 0.0}, "energy_per_area_in_rev-vdW-DF2_eV_per_nm²": -1.9, "change_of_work_function_eV": {"rev-vdW-DF2": -0.32, "r²SCAN+rVV10": -0.3, "optB88-vdW": -0.32, "BEEF-vdW": -0.31}, "tilt_of_each_tail_degrees": [40, 32], "thickness_Å": 5.2, "each_molecule's_bonds_to_the_face_Å": ["Si–O 1.66", "Si–O 1.64"], "packings_relaxed_with_the_potential": 80, "DFT's_other_packings_above_it_eV_per_molecule": [0.04, 0.07]}], "between_the_densities": {"molecules_per_nm²_with_the_lowest_energy_per_molecule": {"rev-vdW-DF2": 3.49, "r²SCAN+rVV10": 3.49, "optB88-vdW": 3.49, "BEEF-vdW": 3.49}, "one_density_is_within_0.05_eV_of_the_lowest_in_every_method": true, "energy_of_each_added_molecule_eV": {"from 3.49 to 4.07 per nm²": {"rev-vdW-DF2": 1.2, "r²SCAN+rVV10": 1.0, "optB88-vdW": 0.9, "BEEF-vdW": 2.2}, "from 4.07 to 4.88 per nm²": {"rev-vdW-DF2": 3.4, "r²SCAN+rVV10": 3.4, "optB88-vdW": 3.4, "BEEF-vdW": 5.2}}, "note": "An added molecule's energy is a small difference between two layers, which magnifies their errors several times."}, "structure_of_one_layer": {"molecules_per_nm²": 3.49, "cell_Å": [[-7.989, -7.687, 0.0], [2.663, -4.612, 0.0], [0.0, 0.0, 36.0]], "atoms_Å": ["C -5.33 -9.22 2.10 held", "H -5.33 -9.22 1.00 held", "Si -4.44 -7.69 2.73 held", "C -4.44 -7.69 4.63", "Si -5.33 -9.22 5.27", "C -5.33 -9.22 7.16", "Si -3.55 -9.23 7.80", "C -3.55 -9.22 9.71", "Si -5.33 -9.24 10.32", "O -5.33 -9.24 11.99", "H -5.56 -10.09 12.43", "C -2.66 -7.69 2.10 held", "H -2.66 -7.69 1.00 held", "Si -1.78 -6.15 2.73 held", "C -1.78 -6.15 4.62", "Si -2.67 -7.69 5.26", "C -2.67 -7.69 7.15", "Si -0.88 -7.68 7.76", "C -0.88 -7.68 9.64", "Si -2.63 -7.67 10.28", "O -2.32 -7.66 11.90", "H -2.96 -7.44 12.66", "C -5.33 -6.15 2.10 held", "H -5.33 -6.15 1.00 held", "Si -4.44 -4.61 2.73 held", "C -4.44 -4.61 4.63", "Si -5.33 -6.15 5.26", "C -5.33 -6.15 7.16", "Si -3.56 -6.15 7.79", "C -3.56 -6.15 9.70", "Si -5.33 -6.14 10.36", "O -5.32 -6.09 12.02", "C 0.00 -6.15 2.10 held", "H 0.00 -6.15 1.00 held", "Si 0.89 -4.61 2.73 held", "C 0.89 -4.61 4.62", "Si 0.00 -6.15 5.25", "C 0.00 -6.14 7.14", "Si -0.88 -1.55 7.77", "C -0.88 -1.56 9.65", "Si 0.02 -6.16 10.29", "O 0.26 -6.17 11.93", "H -0.36 -5.74 12.60", "C -2.66 -4.61 2.10 held", "H -2.66 -4.61 1.00 held", "Si -1.78 -3.08 2.73 held", "C -1.78 -3.08 4.62", "Si -2.66 -4.62 5.26", "C -2.66 -4.62 7.15", "Si -0.89 -4.61 7.80", "C -0.89 -4.61 9.73", "Si -2.69 -4.60 10.28", "O -2.85 -4.53 11.94", "H -3.64 -3.94 12.17", "C 0.00 -3.08 2.10 held", "H 0.00 -3.07 1.00 held", "Si 0.89 -1.54 2.73 held", "C 0.89 -1.54 4.63", "Si 0.00 -3.08 5.26", "C 0.00 -3.08 7.14", "Si 1.77 -3.07 7.79", "C -6.22 -10.76 9.69", "Si -0.00 -3.06 10.35", "O 0.02 -2.97 12.00", "C 0.00 -0.00 2.10 held", "H 0.00 0.00 1.00 held", "Si -4.44 -10.76 2.73 held", "C -4.44 -10.76 4.63", "Si 0.00 0.00 5.26", "C 0.00 0.00 7.16", "Si -6.21 -7.68 7.81", "C -6.21 -7.68 9.73", "Si -8.00 -7.71 10.27", "O -8.12 -7.79 11.92", "H 1.77 -5.32 12.14", "Si -0.09 -3.34 13.62", "O -1.02 -4.71 13.66", "O 1.43 -3.50 14.19", "C -0.80 -2.16 14.88", "C 0.04 -1.54 15.82", "C -0.47 -0.80 16.89", "C -1.85 -0.68 17.05", "C -2.71 -1.31 16.15", "C -2.19 -2.05 15.09", "H -1.83 -4.63 13.05", "H 2.13 -4.10 13.86", "H 1.12 -1.63 15.71", "H 0.21 -0.31 17.59", "H -2.26 -0.08 17.87", "H -3.79 -1.22 16.27", "H -2.89 -2.55 14.41", "Si -5.28 -6.48 13.61", "O -6.44 -7.57 13.96", "O -3.74 -7.09 13.86", "C -5.45 -5.22 14.98", "C -6.70 -4.97 15.57", "C -6.81 -4.23 16.76", "C -5.65 -3.76 17.39", "C -4.40 -4.03 16.83", "C -4.30 -4.74 15.64", "H -6.62 -8.16 13.19", "H -3.68 -7.82 14.52", "H -7.61 -5.37 15.11", "H -7.79 -4.03 17.19", "H -5.73 -3.19 18.32", "H -3.49 -3.67 17.32", "H -3.31 -4.95 15.22"]}, "run_times": ["rev-vdW-DF2 relaxation of a molecule in VASP, with the learned potential PET-MAD-S choosing the steps, 2 runs (18 atoms): 277 to 341 s each on 32 vCPUs (AMD EPYC).", "single points of a molecule in VASP, in rev-vdW-DF2, optB88-vdW, BEEF-vdW (18 atoms): 422 s on 32 vCPUs (AMD EPYC).", "single points of a molecule in VASP, in r²SCAN+rVV10 (18 atoms): 349 s on 32 vCPUs (Intel Xeon).", "rev-vdW-DF2 relaxation of a molecule in VASP, with the learned potential PET-MAD-S choosing the steps (3 atoms): 206 s on 8 vCPUs (AMD EPYC).", "single points of a molecule in VASP, in rev-vdW-DF2, optB88-vdW, BEEF-vdW (3 atoms): 410 s on 8 vCPUs (AMD EPYC).", "single points of a molecule in VASP, in r²SCAN+rVV10 (3 atoms): 295 s on 8 vCPUs (AMD EPYC).", "search over packings with the learned potential PET-MAD-S and D3, 3 runs (85 to 107 atoms): 494 to 558 s each on 32 vCPUs (AMD EPYC, Intel Xeon).", "rev-vdW-DF2 relaxation in VASP, with the learned potential PET-MAD-S choosing the steps, 16 runs (55 to 107 atoms): 177 to 645 s each on 32 vCPUs (AMD EPYC, Intel Xeon).", "single points in VASP, in rev-vdW-DF2, optB88-vdW, BEEF-vdW, 6 runs (55 to 107 atoms): 152 to 394 s each on 32 vCPUs (AMD EPYC, Intel Xeon).", "single points in VASP, in r²SCAN+rVV10, 6 runs (55 to 107 atoms): 225 to 485 s each on 32 vCPUs (AMD EPYC, Intel Xeon).", "single points in VASP, in rev-vdW-DF2, with spin, 3 runs (85 to 107 atoms): 241 to 339 s each on 32 vCPUs (AMD EPYC, Intel Xeon)."]}